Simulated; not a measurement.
{"series": "Pairs of a vacancy of O with a defect on a site of O in polar Hf0.5Zr0.5O2 with its cations ordered, at the charge +1", "what_changes": "the partner", "about": "These values are gathered from the members' own records, and the series may have further members that aren't given here. A pair of members is compared in the methods that have both. The methods disagree on it if two put it in opposite orders, each by more than any stated margin, and it's otherwise too close to tell if one is within that margin. Signs are counted likewise. A percentage is null where the mean size is within the margin. Agreement between methods doesn't show that they're right.", "quantities": [{"quantity": "the relaxation volume with the Fermi level tied to the conduction band's edge, in Å³", "methods_and_checks": ["Plane-wave PAW DFT, from supercells' stresses, with each method on its own lattice. Against measurements, and as a share of their mean size, HSE06 missed the volumes of 12 dopants in Si, Ge, GaAs and diamond by 20% on average, the pressure shifts of 16 levels in Si, Ge, GaAs and InP by 19%, and the traceless dipoles of 6 defects in Si and diamond by 26%, with every clear sign right. Most of those levels' shifts are largely the band's own. No other host was checked, and so no oxide or nitride."], "members": [{"member": "F on a site of O", "HSE06": 0.6, "DD-r²SCAN": 0.7, "r²SCAN": 0.6}, {"member": "N on a site of O", "HSE06": 3.2, "DD-r²SCAN": 3.8, "r²SCAN": 3.8}, {"member": "a vacancy of O", "HSE06": -1.3, "DD-r²SCAN": -0.9, "r²SCAN": -1.0}], "agreement": {"margin": 0.7, "all methods": {"on_each_member's_sign": {"agree": 2, "disagree": 0, "too_close_to_tell": 1}, "on_each_pair's_order": {"agree": 3, "disagree": 0}}, "DD-r²SCAN against HSE06": {"on_each_member's_sign": {"agree": 2, "disagree": 0, "too_close_to_tell": 1}, "on_each_pair's_order": {"agree": 3, "disagree": 0}, "mean_difference": 0.367, "mean_absolute_difference_as_percent_of_the_mean_size": 21.6, "mean_absolute_difference_in_changes_between_members_as_percent_of_their_mean_size": 11.1}, "r²SCAN against HSE06": {"on_each_member's_sign": {"agree": 2, "disagree": 0, "too_close_to_tell": 1}, "on_each_pair's_order": {"agree": 3, "disagree": 0}, "mean_difference": 0.3, "mean_absolute_difference_as_percent_of_the_mean_size": 17.6, "mean_absolute_difference_in_changes_between_members_as_percent_of_their_mean_size": 13.3}}}]}